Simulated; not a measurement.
{"property": "nucleation of a metal on a surface: a small cluster, flat against heaped", "metal": "Mo", "atoms": 4, "substrate": "bare θ-TaN(0001), ending in Ta", "series": ["Mo clusters on bare θ-TaN(0001), ending in Ta, by the number of atoms", "Clusters of 4 atoms on bare θ-TaN(0001), ending in Ta, by the metal", "Clusters of 4 Mo atoms, by the substrate"], "slab": "The slab was cut from the bulk crystal, with 7 atomic layers, and Ta outermost on both sides. The lowest 3 are held at the bulk's places. Its cell has 84 atoms. θ-TaN has the structure of WC, and isn't the usual hexagonal phase, ε. Barrier films are mostly cubic or amorphous.", "method": "Plane-wave PAW DFT, with a dipole correction, a 3×3 k-mesh and 0.15 eV of Gaussian smearing, from which the energies are extrapolated to none. PBEsol (cutoff 510 eV) chose the structures. r²SCAN+rVV10 (510 eV) and RPBE (510 eV) relaxed those again wherever they give a value, with no wider search. All are on r²SCAN+rVV10's lattice. In the DFT code each final energy had a search for lower electronic states with collinear spins, which doesn't try every magnetic order. There is no spin–orbit, zero-point or thermal term, and no vibrations were calculated. The free atom is in each method's lowest state, which needn't be the real atom's.", "search": "The learned potentials PET-MAD-S v1.6.0 and PET-OMat-S v1.0.0 (with D3) and a third one relaxed 450 random, grown and altered starts, and any that split or came within 4.3 Å of its periodic image was dropped. PBEsol at 450 eV on a 2×2 k-mesh shifted off Γ began to relax 17 of their low structures, and went on with 4, of which 4 had the full settings. A potential also chose some of the relaxations' steps, but every structure here ends on DFT's own forces (at most 0.06 eV/Å, or 0.08 in the other relaxed methods).", "definitions": "A cluster is heaped if an atom sits on top of others, or stands over 1.2 Å above one and clearly further from the slab, so an upright one counts. Any other is called flat, and can be tilted, puckered or even three-dimensional. Either may be a saddle. One under which a bond of the slab has parted counts apart, as reacted. Reactions, alloying and defects weren't searched for. But for their difference, the energies are of the lower of flat and heaped, and a positive binding is a gain.", "known_errors": "This method missed our own marks against measurements. In r²SCAN+rVV10, dimers' binding on metals had a median error of 47% (0.09 eV; always guessing the measured median gives 34%), too strong in 6 of 14, with the right sign in 10 of 11 changes over 0.1 eV. Lone atoms' binding, nearly all on metals, had a median error of 26% (0.53 eV; always guessing the measured median gives 15%), too strong in 21 of 26, with the right sign in 48 of 62 changes over 0.1 eV. Whether the flat cluster of six is the lower gave the observed wetting in 50 of 59 pairs, and wrongly said 'wets' in 9 and 'does not wet' in 0, while guessing that metals alone are wetted gets 50. No nitride, silica or passivated face was among these. A search of twice the effort from another seed, on 25 random pairs of this sort, ended over 0.1 eV lower for 8 of 129 structures and as much higher for 1 (by at most 1.2 eV, or 11% of that one's binding against free atoms). It found 6 forms that the first hadn't, and missed 3. With a denser mesh (and a metal one layer thicker) or a wider sheet, the binding per atom of 12 clusters of four against free atoms moved by at most 0.09 eV (2%). Heaped less flat moved by at most 0.11 eV (10% of its mean size), but for one case whose new search missed the lowest heap, by 2.0 eV.", "doubts": ["Some of these results are doubtful; see the notes after them."], "energies_eV": {"heaped less flat, for the whole cluster (positive if flat is lower)": {"PBEsol": 1.75, "r²SCAN+rVV10": 1.89, "RPBE": 1.56}, "binding per atom, against lone adatoms": {"PBEsol": 0.57, "r²SCAN+rVV10": 0.43, "RPBE": 0.4}, "binding of the last atom, against a lone adatom": {"PBEsol": 0.97, "r²SCAN+rVV10": 0.71, "RPBE": 0.68}, "energy per atom over the bulk metal": {"PBEsol": 0.66, "r²SCAN+rVV10": 0.58, "RPBE": 0.49}, "binding per atom, against free atoms": {"PBEsol": 6.46, "r²SCAN+rVV10": 5.41, "RPBE": 5.16}, "binding against two clusters, of 2 and 2 atoms": {"PBEsol": 0.49, "r²SCAN+rVV10": 0.31, "RPBE": 0.19}}, "agreement_on_the_sign": {"heaped less flat, for the whole cluster (positive if flat is lower)": "all 3 methods agree", "binding per atom, against lone adatoms": "all 3 methods agree"}, "structures_in_PBEsol": {"surface_cell_ang": [[10.15, 0.0], [-5.07, 8.79]], "flat": {"shape": "planar", "raised_atoms": 0, "distances_between_neighbours_ang": [2.38, 2.41, 2.58, 2.6, 2.94], "each_atom's_nearest_in_the_slab_ang": ["Ta 2.58, Ta 2.64", "Ta 2.61, Ta 2.63", "Ta 2.62, Ta 2.65", "Ta 2.63, Ta 2.64, Ta 2.94"], "heights_over_the_clean_slab's_highest_atom_but_H_ang": [2.1, 2.11, 2.19, 2.16], "largest_move_of_a_slab_atom_but_H_ang": 0.07, "bader_charge_e": -1.05, "atoms'_Hirshfeld_moments_muB": [0.0, 0.0, 0.0, 0.0], "moment_of_the_cell_muB": 0.0, "work_function_eV": 3.71, "binding_within_the_cluster_lifted_off_and_frozen_eV": 10.27, "binding_of_that_frozen_cluster_to_the_slab_eV": 15.58, "distance_to_its_periodic_image_ang": 6.1, "atoms_from_its_middle_ang": ["Mo -1.22 0.82 -0.04", "Mo 1.21 -0.84 -0.03", "Mo -1.00 -1.74 0.05", "Mo 1.01 1.76 0.02"], "nearest_slab_atoms_ang": ["Ta 0.02 0.06 -2.17", "Ta 0.04 -2.87 -2.09", "Ta 2.53 1.45 -2.10", "Ta 2.60 -1.45 -2.18", "Ta -2.58 1.54 -2.18", "Ta -0.04 2.94 -2.09", "Ta -2.53 -1.40 -2.08"]}, "heaped": {"shape": "three-dimensional", "raised_atoms": 1, "distances_between_neighbours_ang": [2.3, 2.3, 2.3, 2.98, 2.98, 2.98], "each_atom's_nearest_in_the_slab_ang": ["Ta 2.67, Ta 2.68, Ta 2.71", "Ta 3.97", "Ta 2.68, Ta 2.68, Ta 2.72", "Ta 2.67, Ta 2.68, Ta 2.71"], "heights_over_the_clean_slab's_highest_atom_but_H_ang": [2.1, 3.63, 2.1, 2.1], "largest_move_of_a_slab_atom_but_H_ang": 0.04, "bader_charge_e": -0.64, "atoms'_Hirshfeld_moments_muB": [0.0, 0.0, 0.0, 0.0], "moment_of_the_cell_muB": 0.0, "work_function_eV": 3.92, "binding_within_the_cluster_lifted_off_and_frozen_eV": 9.27, "binding_of_that_frozen_cluster_to_the_slab_eV": 14.83, "distance_to_its_periodic_image_ang": 7.7, "atoms_from_its_middle_ang": ["Mo -0.86 1.49 -0.38", "Mo 0.00 0.00 1.15", "Mo -0.86 -1.49 -0.38", "Mo 1.72 0.00 -0.38"], "nearest_slab_atoms_ang": ["Ta 0.84 1.46 -2.45", "Ta 0.84 -1.46 -2.45", "Ta -1.68 0.00 -2.45", "Ta 3.41 0.00 -2.51", "Ta -1.71 2.95 -2.51", "Ta -1.71 -2.95 -2.51"]}}, "lone_adatom": {"binding_against_the_free_atom_eV": {"PBEsol": 5.9, "r²SCAN+rVV10": 4.98, "RPBE": 4.76}, "in_PBEsol": {"each_atom's_nearest_in_the_slab_ang": ["Ta 2.55, Ta 2.55, Ta 2.56"], "heights_over_the_clean_slab's_highest_atom_but_H_ang": [1.88], "largest_move_of_a_slab_atom_but_H_ang": 0.05, "bader_charge_e": -0.44, "atoms'_Hirshfeld_moments_muB": [0.0], "moment_of_the_cell_muB": 0.0, "work_function_eV": 4.5}}, "free_atom's_unpaired_electrons": {"PBEsol": 6.0, "r²SCAN+rVV10": 6.0, "RPBE": 6.0}, "bulk_metal_cohesive_energy_eV": {"PBEsol": 7.12, "r²SCAN+rVV10": 5.99, "RPBE": 5.65}, "clean_slab_in_PBEsol": {"work_function_eV": 5.13}, "other_runs": "Those of the lone adatom, the clean slab and the other references are in this pair's record of two atoms, and each smaller cluster's in its own.", "notes_on_the_results": {"doubts": ["The program questioned the state or energy of the flat cluster of 3 in r²SCAN+rVV10 (unconfirmed_state) and the clean slab in r²SCAN+rVV10 (lower_energy_magnetic_state, unconfirmed_state).", "The clean slab is magnetic in r²SCAN+rVV10, which may be an artefact, and the energies there include whatever of that magnetism the metal quenches."]}, "run_times": ["relaxations with a learned potential, and not DFT, 5 runs (88 atoms): 1 to 12 s each on one shared H100.", "search for a cluster's structures on the learned potential PET-MAD-S v1.6.0 (88 atoms): 515 s on 8 vCPUs (AMD EPYC).", "search for a cluster's structures on the learned potential PET-OMat-S v1.0.0 (88 atoms): 310 s on 8 vCPUs (Intel Xeon).", "PBEsol points of a first look at a cluster, in the DFT code, 9 runs (88 atoms): 263 to 438 s each on 8 vCPUs (AMD EPYC, Intel Xeon).", "PBEsol points of a first look at a cluster (first steps chosen on PET-OMat-S v1.0.0, corrected to them), in the DFT code, 4 runs (88 atoms): 259 to 343 s each on 8 vCPUs (AMD EPYC).", "PBEsol points of a first look at a cluster (first steps chosen on PET-MAD-S v1.6.0, corrected to them), in the DFT code, 4 runs (88 atoms): 336 to 518 s each on 8 vCPUs (AMD EPYC).", "PBEsol points that relax a cluster (first steps chosen on PET-OMat-S v1.0.0, corrected to them), in the DFT code (88 atoms): 470 s on 8 vCPUs (AMD EPYC).", "PBEsol points that relax a cluster, with the search for lower states (first steps chosen on PET-OMat-S v1.0.0, corrected to them), in the DFT code, 2 runs (88 atoms): 576 to 782 s each on 16 vCPUs (AMD EPYC).", "PBEsol points that relax a cluster, with the search for lower states, in the DFT code (88 atoms): 854 s on 16 vCPUs (AMD EPYC).", "PBEsol points that relax a cluster, with the search for lower states (first steps chosen on PET-MAD-S v1.6.0, corrected to them), in the DFT code (88 atoms): 1,115 s on 16 vCPUs (AMD EPYC).", "r²SCAN+rVV10 points that relax a cluster, with the search for lower states, in the DFT code (88 atoms): 3,216 s on 16 vCPUs (AMD EPYC).", "RPBE points that relax a cluster, with the search for lower states, in the DFT code (88 atoms): 980 s on 16 vCPUs (AMD EPYC).", "PBEsol single points of a cluster lifted off its slab, with the search for lower states, in the DFT code, 2 runs (4 atoms): 85 to 101 s each on 8 vCPUs (AMD EPYC).", "r²SCAN+rVV10 points that relax a cluster, with the search for lower states (first steps chosen on PET-OMat-S v1.0.0, corrected to them), in the DFT code (88 atoms): 3,661 s on 16 vCPUs (AMD EPYC).", "RPBE points that relax a cluster, with the search for lower states (first steps chosen on PET-OMat-S v1.0.0, corrected to them), in the DFT code (88 atoms): 1,444 s on 16 vCPUs (AMD EPYC)."]}